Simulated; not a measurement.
{"material": "C2/c Y₂SiO₅(11-1) on Pnma SnSe(100)", "family": "junctions of semiconductors and insulators", "design": {"substrate": "SnSe", "film": "Y2SiO5", "fit": 1}, "method": "One abrupt interface between two stoichiometric slabs in vacuum, at 0 K, with the film strained to the substrate. Indices are on the axes of each space group's standard setting. Each crystal was relaxed beforehand in r²SCAN+rVV10 in VASP. The learned potential PET-MAD ranked its faces and endings, and with D3 chose the arrangement, and but for magnetic metals and some other magnets set the film's thinning and inner displacements and each slab's far face, which DFT holds as they are. r²SCAN+rVV10 in our DFT code (PAW, 480 eV, dipole correction) relaxed up to 6 Å on each side of the interface, and the same atoms of each slab alone, for up to three pairs of endings. The values are those of the pair with the highest work of separation less the cost of its two cuts, which is the potential's less what the bare slabs gain in DFT. Band edges are those of the unstrained bulk crystals in HSE06, plus any spin–orbit shift from r²SCAN in VASP, lined up by the atoms' potentials in each slab's middle, and followed to the interface along any field there.", "check_against_measurements": {"summary": "The valence offsets were compared with published measurements on 103 pairs, whatever face was measured, and the conduction offsets on 40, many of them derived from measured gaps. They were 0.91 and 0.93 eV off (root mean square). Half of the valence offsets were within 0.38 eV, but 19 missed by over 1 eV, and the worst by 3.9 eV. Sorted afterwards, those with a face that is said to be made neutral by a partly filled plane, or with a warning of a field, did no better than predicting no change, and those with a gap of over 6 eV were about 1.2 eV off. The work and the dipole are unchecked. About a fifth of the library was added after this comparison: most of its magnets, ordered alloys and semimetals, every crystal of over 24 atoms, and those with Pr, Nd or a noble gas.", "properties": {"valence offset": {"bar": "missed, with a mean error in a change of 0.92 eV, against a bar of 0.35 and 1.76 for predicting no change", "least_change_taken_as_resolved": "0.95 eV"}, "conduction offset": {"bar": "missed, with a mean error in a change of 0.70 eV, against a bar of 0.35 and 1.42 for predicting no change", "least_change_taken_as_resolved": "0.95 eV"}}}, "known_limit": "Our DFT code often warns that a k-mesh, which is shifted off Γ, lacks the crystal's symmetry. For 107 bulk crystals with that warning, the HSE06 gaps were within 0.1 eV of VASP's. Its effect on the slabs is untested.", "warnings": ["Only those faces of Y₂SiO₅ that have small cells were tried, so it may have one of lower energy.", "Nothing tests how far the two crystals would react in time, or whether this interface could be grown. Other faces, endings or oxygen contents can give very different values."], "caution": "Some of these results are doubtful; see the notes after them.", "substrate": {"formula": "SnSe", "space_group": "Pnma", "lattice_lengths_A": [11.486, 4.112, 4.608], "face": "(100)", "cells_in_the_ending": 1, "outer_planes_before_relaxing": "Sn, Se at 0.3 Å, Se at 2.7 Å", "on_the_relaxed_bare_face": "each element's outermost atom lies at a depth of 0.0 Å for Sn and 0.3 Å for Se", "hse06_gap_eV": 0.98, "r2scan_rvv10_gap_without_spin_orbit_coupling_eV": 0.84, "spin_orbit_coupling_included": true, "bare_ionisation_energy_eV": 4.72, "bare_electron_affinity_eV": 3.74}, "film": {"formula": "Y2SiO5", "space_group": "C2/c", "lattice_lengths_A": [14.412, 6.704, 10.377], "face": "(11-1)", "cells_in_the_ending": 1, "outer_planes_before_relaxing": "YO₂, YSiO₃ at 0.9 Å, Y₂O at 1.6 Å, O₂ at 2.1 Å (the cut goes through a plane of YO₃, and leaves it partly filled, with YO₂)", "on_the_relaxed_bare_face": "each element's outermost atom lies at a depth of 0.0 Å for O, 0.3 Å for Y and 1.1 Å for Si", "note": "The lattice lengths are the unstrained crystal's, and the bare levels the strained film's.", "hse06_gap_eV": 6.56, "r2scan_rvv10_gap_without_spin_orbit_coupling_eV": 5.42, "spin_orbit_coupling_included": true, "bare_ionisation_energy_eV": 6.94, "bare_electron_affinity_eV": 0.38}, "fit": "1 cell of Y₂SiO₅(11-1) on 4 of SnSe(100), with [1-10] along [010], in 75.8 Å² and 192 atoms; the film is strained by +3.5% and −3.5% in the plane and −0.5% along its normal", "values": {"valence_offset_eV": -3.28, "conduction_offset_eV": 2.29, "work_of_separation_J_per_m2": 0.69, "shortest_distance_across_A": 2.2, "interface_dipole_eV": -1.07, "alignment": "straddling (type I), with the lower conduction edge in SnSe and the higher valence edge in SnSe"}, "standard_errors": {}, "definitions": {"valence_offset_eV": "The film's valence edge less the substrate's.", "conduction_offset_eV": "The film's conduction edge less the substrate's.", "work_of_separation_J_per_m2": "The energy to part the interface into two relaxed slabs, with the film still strained.", "shortest_distance_across_A": "The shortest distance between an atom of the substrate and one of the film.", "interface_dipole_eV": "How far joining raises the film's levels against the substrate's, from where a common vacuum level puts them."}, "search": ["the learned potential PET-MAD, with D3's dispersion, relaxed 32 placings, and has a work of separation of 0.73 J/m² for this one", "SnSe ends, before relaxing and in one cell of its face, in Sn, Se at 0.3 Å, Se at 2.7 Å", "Y₂SiO₅ ends, before relaxing and in one cell of its face, in YO₂, YSiO₃ at 0.9 Å, Y₂O at 1.6 Å, O₂ at 2.1 Å (the cut goes through a plane of YO₃, and leaves it partly filled, with YO₂)"], "other_endings": [], "bonding": "shortest distance across 2.20 Å (O–Sn, the film's atom first); contacts within 1.17 times their covalent radii and 0.7 Å of both atoms' shortest: O–Sn 2.6 per nm² at 2.20–2.27 Å, Y–Se 4.0 per nm² at 2.94–3.61 Å, Y–Sn 2.6 per nm² at 3.44–3.51 Å", "structure": {"cell_A": [[8.224, 0.0, 0.0], [0.0, 9.216, 0.0], [0.0, 0.0, 57.6]], "symbols": "Sn Se Se Sn Sn Se Se Sn Sn Se Se Sn Sn Se Se Sn Sn Se Se Sn Sn Se Se Sn Sn Se Se Sn Sn Se Se Sn Sn Se Se Sn Sn Se Se Sn Sn Se Se Sn Sn Se Se Sn Sn Se Se Sn Sn Se Se Sn Sn Se Se Sn Sn Se Se Sn O O Y O O Y O Si O Y Y O O O Si O O Si O O O Y Y O Si O Y O O Y O O O O Y O O Y O Si O Y Y O O O Si O O Si O O O Y Y O Si O Y O O Y O O O O Y O O Y O Si O Y Y O O O Si O O Si O O O Y Y O Si O Y O O Y O O O O Y O O Y O Si O Y Y O O O Si O O Si O O O Y Y O Si O Y O O Y O O", "substrate_atoms": 64, "positions_from_the_learned_potential_A": [[3.07, 4.13, 6.72], [1.01, 2.27, 7.03], [3.07, 4.58, 9.42], [1.01, 1.81, 9.73], [3.08, 2.87, 12.49], [1.03, 0.09, 12.82], [3.08, 2.39, 15.21], [1.03, 0.56, 15.55], [3.08, 4.04, 18.23], [1.03, 2.22, 18.57], [3.08, 4.52, 20.95], [1.03, 1.74, 21.29], [3.08, 3.05, 23.99], [0.96, 0.26, 24.45], [3.16, 2.31, 26.76], [1.07, 0.64, 27.09], [3.07, 8.73, 6.72], [1.01, 6.88, 7.03], [3.07, 9.18, 9.42], [1.01, 6.42, 9.73], [3.08, 7.48, 12.49], [1.03, 4.7, 12.82], [3.08, 7.0, 15.21], [1.03, 5.17, 15.55], [3.08, 8.65, 18.23], [1.03, 6.82, 18.57], [3.08, 9.13, 20.95], [1.03, 6.35, 21.29], [3.07, 7.58, 24.2], [1.05, 4.77, 24.38], [3.24, 7.49, 27.06], [0.88, 5.2, 27.41], [7.18, 4.13, 6.72], [5.12, 2.27, 7.03], [7.18, 4.58, 9.42], [5.12, 1.81, 9.73], [7.2, 2.87, 12.49], [5.14, 0.09, 12.82], [7.2, 2.39, 15.21], [5.14, 0.56, 15.55], [7.2, 4.04, 18.23], [5.14, 2.22, 18.57], [7.2, 4.52, 20.95], [5.14, 1.74, 21.29], [7.21, 3.03, 24.37], [5.13, 0.1, 24.0], [7.39, 2.83, 27.23], [5.17, 0.28, 26.98], [7.18, 8.73, 6.72], [5.12, 6.88, 7.03], [7.18, 9.18, 9.42], [5.12, 6.42, 9.73], [7.2, 7.48, 12.49], [5.14, 4.7, 12.82], [7.2, 7.0, 15.21], [5.14, 5.17, 15.55], [7.2, 8.65, 18.23], [5.14, 6.82, 18.57], [7.2, 9.13, 20.95], [5.14, 6.35, 21.29], [7.18, 7.53, 23.91], [5.08, 4.92, 24.52], [7.23, 7.07, 26.65], [5.13, 5.51, 27.18], [7.81, 8.34, 50.88], [5.11, 3.55, 50.7], [0.11, 6.31, 50.57], [4.34, 1.04, 49.71], [6.82, 1.45, 50.05], [5.69, 8.48, 50.01], [1.52, 4.7, 50.08], [5.43, 2.25, 49.81], [6.45, 6.28, 49.63], [0.38, 0.47, 49.23], [4.66, 5.04, 49.18], [3.72, 7.19, 49.26], [1.0, 7.2, 48.77], [1.45, 2.33, 48.74], [1.41, 3.95, 48.66], [5.36, 2.9, 48.28], [6.8, 8.62, 48.16], [2.52, 7.59, 48.23], [2.3, 9.18, 47.98], [2.85, 4.24, 47.84], [0.09, 4.44, 47.82], [7.47, 6.48, 47.33], [3.4, 1.87, 47.46], [5.57, 5.4, 47.09], [6.44, 0.03, 46.68], [2.71, 6.95, 46.75], [6.58, 3.45, 46.5], [4.86, 0.24, 46.51], [7.37, 1.35, 46.57], [3.69, 5.16, 45.88], [7.16, 8.12, 45.75], [4.56, 3.14, 45.62], [2.38, 1.41, 45.44], [8.02, 5.64, 45.28], [3.21, 8.55, 45.21], [7.79, 3.19, 44.54], [2.06, 4.29, 44.56], [0.34, 1.11, 44.61], [4.37, 6.8, 44.45], [0.48, 4.52, 44.33], [1.35, 8.4, 43.99], [3.49, 2.64, 43.74], [7.66, 7.28, 43.7], [6.78, 0.16, 43.44], [4.02, 0.28, 43.26], [4.5, 4.59, 43.1], [4.4, 6.19, 42.94], [0.15, 5.08, 42.82], [1.52, 1.73, 42.72], [5.5, 0.62, 42.59], [5.39, 2.23, 42.43], [5.87, 6.54, 42.27], [3.11, 6.66, 42.09], [2.23, 8.76, 41.83], [6.4, 4.18, 41.79], [0.32, 7.63, 41.54], [1.18, 2.29, 41.21], [5.52, 0.02, 41.08], [1.33, 5.71, 40.93], [7.83, 2.53, 40.97], [2.1, 3.62, 41.0], [6.68, 7.48, 40.32], [1.88, 1.17, 40.26], [7.51, 5.41, 40.09], [5.34, 3.71, 39.88], [2.74, 7.95, 39.72], [6.17, 1.64, 39.65], [2.52, 5.5, 38.98], [5.02, 6.59, 39.0], [3.29, 3.41, 39.04], [7.32, 9.1, 38.89], [3.44, 6.82, 38.77], [4.3, 1.49, 38.43], [6.44, 4.95, 38.18], [2.39, 0.36, 38.14], [1.51, 2.46, 37.88], [6.98, 2.58, 37.7], [7.46, 6.89, 37.54], [7.35, 8.49, 37.38], [3.1, 7.38, 37.25], [4.47, 4.04, 37.16], [0.22, 2.93, 37.03], [0.12, 4.53, 36.87], [0.6, 8.84, 36.7], [6.06, 8.96, 36.53], [5.18, 1.84, 36.27], [1.13, 6.48, 36.23], [3.28, 0.72, 35.98], [4.14, 4.6, 35.64], [0.25, 2.32, 35.52], [4.28, 8.01, 35.37], [2.56, 4.84, 35.41], [5.06, 5.92, 35.44], [1.41, 0.57, 34.76], [4.83, 3.48, 34.69], [2.24, 7.71, 34.53], [0.05, 5.99, 34.33], [5.66, 0.98, 34.18], [0.93, 3.96, 34.12], [5.46, 7.75, 33.37], [7.97, 8.87, 33.47], [6.24, 5.65, 33.5], [1.94, 2.18, 33.23], [6.4, 9.08, 33.26], [7.27, 3.7, 32.91], [1.19, 7.24, 32.54], [5.35, 2.61, 32.6], [4.5, 4.69, 32.18], [1.74, 4.88, 32.18], [2.32, 9.15, 32.02], [2.12, 1.52, 31.75], [6.07, 0.46, 31.76], [7.43, 6.17, 31.67], [3.17, 5.16, 31.36], [3.13, 6.78, 31.26], [3.61, 1.9, 31.16], [0.88, 1.93, 30.76], [8.15, 4.02, 30.88], [4.25, 8.61, 30.77], [6.34, 2.86, 30.43], [7.38, 6.89, 30.19], [3.04, 4.42, 29.93], [7.25, 0.76, 29.9], [5.94, 7.52, 29.84], [0.2, 8.12, 30.35], [4.47, 2.91, 29.32], [7.91, 5.62, 29.29], [5.03, 0.75, 29.12]], "relaxed_positions_A": [[3.07, 4.13, 6.72], [1.01, 2.27, 7.03], [3.07, 4.58, 9.42], [1.01, 1.81, 9.73], [3.08, 2.87, 12.49], [1.03, 0.09, 12.82], [3.08, 2.39, 15.21], [1.03, 0.56, 15.55], [3.08, 4.04, 18.23], [1.03, 2.22, 18.57], [3.08, 4.52, 20.95], [1.03, 1.74, 21.29], [3.09, 3.03, 23.94], [0.98, 0.26, 24.44], [3.21, 2.3, 26.72], [1.1, 0.65, 27.07], [3.07, 8.73, 6.72], [1.01, 6.88, 7.03], [3.07, 9.18, 9.42], [1.01, 6.42, 9.73], [3.08, 7.48, 12.49], [1.03, 4.7, 12.82], [3.08, 7.0, 15.21], [1.03, 5.17, 15.55], [3.08, 8.65, 18.23], [1.03, 6.82, 18.57], [3.08, 9.13, 20.95], [1.03, 6.35, 21.29], [3.09, 7.58, 24.17], [1.06, 4.75, 24.36], [3.26, 7.47, 27.01], [0.88, 5.18, 27.4], [7.18, 4.13, 6.72], [5.12, 2.27, 7.03], [7.18, 4.58, 9.42], [5.12, 1.81, 9.73], [7.2, 2.87, 12.49], [5.14, 0.09, 12.82], [7.2, 2.39, 15.21], [5.14, 0.56, 15.55], [7.2, 4.04, 18.23], [5.14, 2.22, 18.57], [7.2, 4.52, 20.95], [5.14, 1.74, 21.29], [7.23, 3.0, 24.35], [5.14, 0.1, 24.0], [7.4, 2.79, 27.21], [5.19, 0.27, 26.98], [7.18, 8.73, 6.72], [5.12, 6.88, 7.03], [7.18, 9.18, 9.42], [5.12, 6.42, 9.73], [7.2, 7.48, 12.49], [5.14, 4.7, 12.82], [7.2, 7.0, 15.21], [5.14, 5.17, 15.55], [7.2, 8.65, 18.23], [5.14, 6.82, 18.57], [7.2, 9.13, 20.95], [5.14, 6.35, 21.29], [7.18, 7.54, 23.87], [5.11, 4.88, 24.53], [7.27, 7.06, 26.62], [5.16, 5.51, 27.17], [7.8, 8.32, 50.87], [5.09, 3.53, 50.69], [0.1, 6.29, 50.56], [4.32, 1.02, 49.7], [6.8, 1.43, 50.04], [5.67, 8.46, 50.0], [1.5, 4.68, 50.07], [5.42, 2.24, 49.8], [6.44, 6.26, 49.62], [0.37, 0.45, 49.22], [4.65, 5.02, 49.17], [3.71, 7.17, 49.25], [0.99, 7.18, 48.76], [1.44, 2.31, 48.73], [1.4, 3.93, 48.65], [5.35, 2.88, 48.27], [6.79, 8.6, 48.15], [2.51, 7.57, 48.22], [2.29, 9.16, 47.97], [2.84, 4.22, 47.83], [0.07, 4.42, 47.81], [7.45, 6.46, 47.32], [3.39, 1.85, 47.45], [5.55, 5.39, 47.08], [6.43, 0.01, 46.67], [2.7, 6.93, 46.74], [6.57, 3.43, 46.49], [4.85, 0.22, 46.5], [7.36, 1.33, 46.56], [3.67, 5.14, 45.87], [7.15, 8.1, 45.74], [4.55, 3.12, 45.61], [2.37, 1.39, 45.43], [8.0, 5.63, 45.27], [3.2, 8.54, 45.2], [7.78, 3.18, 44.53], [2.05, 4.27, 44.55], [0.33, 1.09, 44.6], [4.36, 6.78, 44.44], [0.47, 4.5, 44.32], [1.33, 8.38, 43.98], [3.48, 2.62, 43.73], [7.65, 7.26, 43.69], [6.77, 0.14, 43.43], [4.01, 0.26, 43.25], [4.49, 4.57, 43.09], [4.38, 6.17, 42.93], [0.14, 5.06, 42.81], [1.5, 1.71, 42.71], [5.48, 0.61, 42.58], [5.38, 2.21, 42.42], [5.86, 6.52, 42.26], [3.1, 6.64, 42.08], [2.22, 8.74, 41.82], [6.39, 4.16, 41.78], [0.31, 7.61, 41.53], [1.17, 2.28, 41.2], [5.51, -0.0, 41.07], [1.32, 5.69, 40.92], [7.82, 2.51, 40.96], [2.09, 3.6, 40.99], [6.67, 7.46, 40.31], [1.87, 1.15, 40.25], [7.5, 5.39, 40.08], [5.32, 3.69, 39.87], [2.73, 7.93, 39.71], [6.15, 1.62, 39.64], [2.51, 5.48, 38.97], [5.0, 6.57, 38.99], [3.28, 3.39, 39.04], [7.31, 9.08, 38.88], [3.42, 6.81, 38.76], [4.29, 1.47, 38.42], [6.43, 4.93, 38.17], [2.38, 0.34, 38.13], [1.5, 2.44, 37.87], [6.96, 2.56, 37.69], [7.44, 6.87, 37.53], [7.34, 8.48, 37.37], [3.09, 7.36, 37.24], [4.46, 4.02, 37.15], [0.21, 2.91, 37.02], [0.11, 4.51, 36.86], [0.59, 8.82, 36.69], [6.05, 8.94, 36.52], [5.17, 1.82, 36.26], [1.12, 6.46, 36.22], [3.26, 0.7, 35.97], [4.12, 4.58, 35.64], [0.24, 2.3, 35.51], [4.27, 7.99, 35.36], [2.55, 4.82, 35.4], [5.05, 5.9, 35.43], [1.4, 0.55, 34.75], [4.82, 3.46, 34.68], [2.22, 7.69, 34.52], [0.03, 5.98, 34.33], [5.64, 0.97, 34.18], [0.91, 3.94, 34.11], [5.44, 7.74, 33.35], [7.95, 8.84, 33.49], [6.23, 5.64, 33.49], [1.93, 2.17, 33.23], [6.38, 9.07, 33.26], [7.25, 3.68, 32.91], [1.18, 7.23, 32.53], [5.33, 2.6, 32.59], [4.49, 4.67, 32.17], [1.72, 4.88, 32.18], [2.3, 9.14, 32.02], [2.11, 1.51, 31.75], [6.08, 0.46, 31.76], [7.43, 6.15, 31.66], [3.15, 5.15, 31.35], [3.11, 6.77, 31.24], [3.6, 1.88, 31.15], [0.87, 1.91, 30.77], [8.15, 4.02, 30.87], [4.25, 8.59, 30.78], [6.33, 2.86, 30.43], [7.37, 6.88, 30.18], [3.0, 4.39, 29.94], [7.24, 0.75, 29.89], [5.93, 7.49, 29.83], [0.18, 8.12, 30.35], [4.46, 2.91, 29.31], [7.91, 5.6, 29.29], [5.02, 0.74, 29.12]], "largest_force_eV_per_A": 0.053}, "notes_on_the_results": {"warnings": ["Y₂SiO₅'s bare levels, and so the dipole, are those of its partly filled plane, and may be far from a real surface's. So may the line-up, where the crystals hardly bond."]}, "run_times": ["structure search with the learned potential PET-MAD and D3 (192 atoms): 515 s on 16 vCPUs (AMD EPYC).", "r²SCAN+rVV10 potentials and edges of a bulk crystal in our DFT code, 2 runs (8 to 32 atoms): 18 to 22 s each on 16 vCPUs (AMD EPYC, Intel Xeon).", "HSE06 band edges of a bulk crystal in our DFT code (8 atoms): 15 s on 16 vCPUs (AMD EPYC).", "HSE06 band edges of a bulk crystal in our DFT code (32 atoms): 7 s on 60 vCPUs (AMD EPYC).", "r²SCAN+rVV10 relaxation of a slab in our DFT code, 3 runs (64 to 192 atoms): 61 to 450 s each on 16 vCPUs (Intel Xeon).", "r²SCAN+rVV10 single point of a slab in our DFT code, 3 runs (64 to 192 atoms): 63 to 371 s each on 16 vCPUs (Intel Xeon)."]}